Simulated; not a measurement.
{"series": "Core-level shifts of As in silicon", "what_changes": "its site, its partner and the charge", "about": "These values are gathered from the members' own records, and the series may have further members that aren't given here. A pair of members is compared in the methods that have both. The methods disagree on it if two put it in opposite orders, each by more than any stated margin, and it's otherwise too close to tell if one is within that margin. Signs are counted likewise. A percentage is null where the mean size is within the margin. Agreement between methods doesn't show that they're right.", "quantities": [{"quantity": "its As 3d shift, against the line of As_Si(+1) in the same crystal, in eV", "methods_and_checks": ["Each is a ΔSCF shift in VASP, with a whole core hole, on r²SCAN's structure in a cell of 216 sites, and is positive for a higher binding energy. A small v is a vacancy. This method missed its lab check: r²SCAN's shifts of hosts' atoms were a mean 56% off those measured for the same bonds at surfaces, at interfaces and in films, mostly too large at charged defects and too small at neutral ones, and its shifts of guests were 89% off. That of Si–H in silicon had the wrong sign, and no metal's line was checked. This PAW file for As freezes the shallow 3d shell that holds the hole, which can put its shifts off, above all beside O or F. With one k-point, atoms that should be alike beside a deep defect in silicon can differ in their places and shifts, and the most shifted of them is the one given. "], "members": [{"member": "Al_Si–As_Si(0)", "note": "The As has 3 Si at 2.40 Å and 1 Al at 2.48 Å.", "r²SCAN": -0.68, "HSE06": -0.69, "PBEsol": -0.63}, {"member": "As_Si–As_Si(0), its first As", "note": "The As has 3 Si at 2.35 Å.", "r²SCAN": -1.45, "HSE06": -1.5, "PBEsol": -1.26}, {"member": "As_Si–As_Si(0), its second As", "note": "The As has 3 Si at 2.40 Å.", "r²SCAN": -1.26, "HSE06": -1.28, "PBEsol": -1.14}, {"member": "As_Si–B_Si(0)", "note": "The As has 1 B at 2.19 Å and 3 Si at 2.44 Å.", "r²SCAN": -0.38, "HSE06": -0.38, "PBEsol": -0.34}, {"member": "As_Si–C_Si(-1)", "note": "The As has 3 Si at 2.38 to 2.39 Å and 1 C at 3.02 Å.", "r²SCAN": -1.61, "HSE06": -1.64, "PBEsol": -1.46}, {"member": "As_Si–C_i(+1)", "note": "The As has 4 Si at 2.39 to 2.42 Å.", "r²SCAN": -0.27, "HSE06": -0.27, "PBEsol": -0.25}, {"member": "As_Si–C_i(-1)", "note": "The As has 1 C at 1.88 Å and 3 Si at 2.33 to 2.74 Å.", "r²SCAN": -1.78, "HSE06": -1.87, "PBEsol": -1.59}, {"member": "As_Si–Cl_i(0)", "note": "The As has 6 Si at 2.37 to 2.94 Å and 1 Cl at 2.70 Å.", "r²SCAN": -1.44, "HSE06": -1.48, "PBEsol": -1.27}, {"member": "As_Si–F_i(0)", "note": "The As has 4 Si at 2.41 to 2.63 Å.", "r²SCAN": -0.73, "HSE06": -0.74, "PBEsol": -0.67}, {"member": "As_Si–Ga_Si(0)", "note": "The As has 3 Si at 2.40 Å and 1 Ga at 2.49 Å.", "r²SCAN": -0.68, "HSE06": -0.7, "PBEsol": -0.62}, {"member": "As_Si–Ge_Si(+1)", "note": "The As has 3 Si at 2.41 to 2.42 Å and 1 Ge at 2.48 Å.", "r²SCAN": -0.06, "HSE06": -0.06, "PBEsol": -0.05}, {"member": "As_Si–In_Si(0)", "note": "The As has 3 Si at 2.39 Å and 1 In at 2.62 Å.", "r²SCAN": -0.78, "HSE06": -0.79, "PBEsol": -0.71}, {"member": "As_Si–N_Si(0)", "note": "The As has 3 Si at 2.38 Å.", "r²SCAN": -1.33, "HSE06": -1.35, "PBEsol": -1.2}, {"member": "As_Si–N_i(0)", "note": "The As has 4 Si at 2.38 to 2.76 Å.", "r²SCAN": -1.05, "HSE06": -1.08, "PBEsol": -0.95}, {"member": "As_Si–O_i(+1)", "note": "The As has 4 Si at 2.38 to 2.43 Å and 1 O at 2.95 Å.", "r²SCAN": -0.14, "HSE06": -0.14, "PBEsol": -0.13}, {"member": "As_Si–Pt_Si(+1)", "note": "The As has 3 Si at 2.37 to 2.40 Å and 1 Pt at 2.43 Å.", "r²SCAN": -0.62, "HSE06": -0.61, "PBEsol": -0.57}, {"member": "As_Si–S_Si(+1)", "note": "The As has 3 Si at 2.37 Å.", "r²SCAN": -1.16, "HSE06": -1.18, "PBEsol": -1.03}, {"member": "As_Si–Sb_Si(0)", "note": "The As has 3 Si at 2.35 to 2.36 Å.", "r²SCAN": -1.42, "HSE06": -1.47, "PBEsol": -1.23}, {"member": "As_Si–Se_Si(+1)", "note": "The As has 3 Si at 2.37 to 2.38 Å.", "r²SCAN": -1.13, "HSE06": -1.16, "PBEsol": -1.0}, {"member": "As_Si–Si_i(+1)", "note": "The As has 5 Si at 2.36 to 3.00 Å. With the hole the lowest empty level lies only 0.12 eV in PBEsol above the highest filled one, at this k-point. So some charge may have fallen towards that hole, or another final state may lie close by, and this shift is less sure.", "r²SCAN": -0.61, "HSE06": -0.59, "PBEsol": -0.55}, {"member": "As_Si–Sn_Si(+1)", "note": "The As has 3 Si at 2.40 Å and 1 Sn at 2.61 Å.", "r²SCAN": -0.19, "HSE06": -0.19, "PBEsol": -0.17}, {"member": "As_Si–Te_Si(+1)", "note": "The As has 3 Si at 2.35 to 2.36 Å.", "r²SCAN": -1.2, "HSE06": -1.23, "PBEsol": -1.02}, {"member": "As_Si–Zn_Si(-1)", "note": "The As has 3 Si at 2.39 Å and 1 Zn at 2.46 Å.", "r²SCAN": -1.19, "HSE06": -1.21, "PBEsol": -1.09}, {"member": "As_Si–v_Si(+1)", "note": "The As has 3 Si at 2.41 Å.", "r²SCAN": -1.06, "HSE06": -1.05, "PBEsol": -0.95}, {"member": "As_i(+1)", "note": "The As has 5 Si at 2.23 to 2.86 Å.", "r²SCAN": -1.12, "HSE06": -1.13, "PBEsol": -1.02}, {"member": "As_i(-1)", "note": "The As has 6 Si at 2.26 to 2.91 Å.", "r²SCAN": -2.67, "HSE06": -2.78, "PBEsol": -2.36}], "agreement": {"margin": 0.1, "all methods": {"on_each_member's_sign": {"agree": 25, "disagree": 0, "too_close_to_tell": 1}, "on_each_pair's_order": {"agree": 279, "disagree": 0, "too_close_to_tell": 46}}, "HSE06 against r²SCAN": {"on_each_member's_sign": {"agree": 25, "disagree": 0, "too_close_to_tell": 1}, "on_each_pair's_order": {"agree": 286, "disagree": 0, "too_close_to_tell": 39}, "mean_difference": -0.0215, "mean_absolute_difference_as_percent_of_the_mean_size": 2.5, "mean_absolute_difference_in_changes_between_members_as_percent_of_their_mean_size": 4.7}, "PBEsol against r²SCAN": {"on_each_member's_sign": {"agree": 25, "disagree": 0, "too_close_to_tell": 1}, "on_each_pair's_order": {"agree": 279, "disagree": 0, "too_close_to_tell": 46}, "mean_difference": 0.106, "mean_absolute_difference_as_percent_of_the_mean_size": 10.6, "mean_absolute_difference_in_changes_between_members_as_percent_of_their_mean_size": 12.4}}}]}